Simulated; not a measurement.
{"series": "Thermal ALD on Pt(111) with CH3OH", "what_changes": "the metal's precursor", "about": "These values are gathered from the members' own records, and the series may have further members that aren't given here. A pair of members is compared in the methods that have both. The methods disagree on it if two put it in opposite orders, each by more than any stated margin, and it's otherwise too close to tell if one is within that margin. Signs are counted likewise. A percentage is null where the mean size is within the margin. Agreement between methods doesn't show that they're right.", "quantities": [{"quantity": "the lowest temperature at which the film grows, limited or not, in K", "methods_and_checks": ["Our own mean-field simulations of thermal ALD on one face of the film, every 25 °C from 50 to 650 °C, with rate constants from plane-wave DFT: rev-vdW-DF2's structures and vibrations, and each functional's single points. Doses are 10 Pa of the precursor for 2 s and 100 Pa of each co-reactant for 10 s. optB88-vdW is close kin to rev-vdW-DF2, and RPBE has no dispersion, which can give a molecule a false barrier to landing. The model has only the film's own surface and buries free carbon only where a quantity says so, so it can miss the decomposition that ends a real window. It assumes that by-products never return, so that an uphill cycle can run, that a dose of Si or B limits itself, and that just one layer of a compound film can react in a cycle, and mixes freely. It also assumes that H and a co-reactant's own species don't crowd the precursor's, though in DFT's layers they do. Many windows rest on that, so a note gives rev-vdW-DF2's value with shared crowding where it differs. Each cycle has its own list of steps, whose choice can change a carbon-bearing precursor's growth hundreds of times, and decide whether there is any. A full layer can jam, since a step's products need their whole size in it, which can give a false lack of growth. Growth can be very sensitive to those sizes: making one residue 7% smaller cut one cycle's a hundredfold, and giving fragments that differ only in H their own sizes, in place of one, moved some onsets by over 200 K, in several functionals alike. Growth counts as the film's where it's near its composition, the precursor doesn't go on depositing with its residues, and no one foreign solid stays favoured, with over one atom a nm² of its foreign elements on the face, through all the doses (in unlimited growth, the precursor's) of the last cycle, or of most of the last ones where they swing. One usually is after some dose, so a real film may be impure. Growth doesn't count as self-limited where a longer dose of the precursor, or of a co-reactant with Al or Zn, was found to raise the deposit steeply, to several layers. All four functionals put every checked deposition from a halide, a carbonyl or RuO4 too far uphill, by about half of its enthalpy's mean size, so a lack of growth, or etching, may be false even where they agree. This model missed our pass mark against published processes (70% of each outcome right, and temperatures within 50 K, better than guessing their median and 75% in order). So did an earlier version, whose cases guided its changes. It ran at its own doses, on flat faces, and is fitted to no case, but wasn't built blind to any. Growth counted, self-limited or not, at any temperature that the paper tried, unless one foreign solid stayed favoured. The figures are rev-vdW-DF2's. Its new cases are too few for a pass. Of 6 processes that grew the metal, it grew it in 3, but all of those are just old cases with one more dose. In 6 that grew an oxide or a nitride, it grew no metal, but nothing else either. For 7 precursors, its temperatures of decomposition were a mean 219 K from the published ones (42% of the absolute temperature; +162 K with its sign), or 120 K (23%; +40 K) if their carbon can become graphite, against 85 K for guessing their median. Many of the published ones are only upper bounds, and one is disputed. On the old cases, which are no test of the changes, it grew the metal in 19 of the 24 that did (RPBE in 4, and rev-vdW-DF2 in 2 if every adsorbate crowds every other), and wrongly in 3 of the 11 that didn't. It was off by 78 K (16%; +58 K) in 18 lowest reported temperatures of growth, against 47 K for guessing, and by 267 K (50%; +255 K) in 8 of decomposition, or 126 K (24%; +37 K) with graphite, against 86 K. Temperatures outside 50 to 650 °C count as those ends, and without graphite 9 of the 15 precursors didn't decompose below 650 °C. Most of the processes that grew the metal burn the ligands of Ru, Rh or Ir, and none confirms the model's growth from a chloride, or of a silicide or an aluminide. The model also missed our pass mark on published processes for Co, Cu, Ni, Pt, W and four nitrides, with no silicide or aluminide among them. They were listed beforehand, but the model was then changed after runs on closely related cycles, and a few weren't calculated. In rev-vdW-DF2 it grew the metal in 13 of 15 that did (7 if every adsorbate crowds every other, and 4 in RPBE), though two of those were only a Cu precursor's own decomposition. The count stayed at 13 until more of nitrogen's steps were added, which made it 14, but that came after these results had been seen, so the gain is no test. It grew the metal in just 2 of 12 more that had been set aside as poorer tests. It grew a conducting nitride in 2 of 10 that did, and only from 450 °C. Of 28 that gave an oxide, another nitride or nothing, it wrongly grew the conductor in 11 (4 with that crowding), and nothing in 14. With O₂ or O₃ as the only co-reactant, all 12 processes of Co, Cu, Ni and W really gave oxides, but it gave the metal in 7. It was off by a mean 122 K (23% of the absolute temperature; +89 K with its sign) in 11 lowest reported temperatures of growth, most of all on the nitrides, against 79 K for guessing their median. In 11 temperatures of decomposition, many only bounds and none on Cu or Ni, it was off by 264 K (51%; +264 K), or 135 K (26%; +84 K) with graphite, against 66 K. Those figures count as 650 °C the 2 that didn't grow below that, and the 7 that didn't decompose (1 with graphite)."], "members": [{"member": "Pt(CH2CHCH2)2", "note": "None up to 923 K in rev-vdW-DF2, optB88-vdW and RPBE. Perhaps lower in r²SCAN+rVV10. The cycles already deposit from 323 K in rev-vdW-DF2 (solid C), 323 K in optB88-vdW (solid C) and 473 K in RPBE (solid C), and only the favouring of that solid keeps this from counting. How much of it would form wasn't calculated. As the precursor lands, a ligand already lets go of much of its hold on the metal, so its binding includes that, and its first barriers aren't those of the whole molecule. Whether a search finds such a form is partly chance, and can make similar precursors' binding differ by over 2 eV. The precursor's carbon has no sink in the model's main runs, so any that stays shuts the face, and limits the growth by assumption. A lack of deposition by the precursor alone, or a window's upper end, is therefore no sign that it's stable. In the other limit, if its carbon can also become graphite with no barrier, which may be too easy, the precursor alone first goes on depositing at 50 °C in rev-vdW-DF2. Only bare C atoms and chains become graphite, so any other fragments can jam the face, and delay that by over 100 K. Growth counts as self-limited at 300 °C in rev-vdW-DF2; 350 to 375 °C in r²SCAN+rVV10; 250 °C in optB88-vdW, though it's unlimited at a lower temperature. Only thresholds tell the two apart, so it may still rise in step with the dose. ", "r²SCAN+rVV10": 323.0}, {"member": "Pt(CH3)2(CO)2", "note": "None up to 923 K in rev-vdW-DF2, r²SCAN+rVV10, optB88-vdW and RPBE. The cycles already deposit from 398 K in rev-vdW-DF2 (solid C), 398 K in r²SCAN+rVV10 (solid C), 398 K in optB88-vdW (solid C) and 373 K in RPBE (solid C), and only the favouring of that solid keeps this from counting. How much of it would form wasn't calculated. The precursor's carbon has no sink in the model's main runs, so any that stays shuts the face, and limits the growth by assumption. A lack of deposition by the precursor alone, or a window's upper end, is therefore no sign that it's stable. In the other limit, if its carbon can also become graphite with no barrier, which may be too easy, the precursor alone first goes on depositing at 125 °C in rev-vdW-DF2. Only bare C atoms and chains become graphite, so any other fragments can jam the face, and delay that by over 100 K."}, {"member": "Pt(CH3)2(cod)", "note": "None up to 923 K in rev-vdW-DF2, r²SCAN+rVV10, optB88-vdW and RPBE. The cycles already deposit from 873 K in rev-vdW-DF2 (solid C) and 823 K in optB88-vdW (solid C), and only the favouring of that solid keeps this from counting. How much of it would form wasn't calculated. As the precursor lands, a ligand already lets go of much of its hold on the metal, so its binding includes that, and its first barriers aren't those of the whole molecule. Whether a search finds such a form is partly chance, and can make similar precursors' binding differ by over 2 eV. The precursor's carbon has no sink in the model's main runs, so any that stays shuts the face, and limits the growth by assumption. A lack of deposition by the precursor alone, or a window's upper end, is therefore no sign that it's stable. In the other limit, if its carbon can also become graphite with no barrier, which may be too easy, the precursor alone first goes on depositing at 450 °C in rev-vdW-DF2. Only bare C atoms and chains become graphite, so any other fragments can jam the face, and delay that by over 100 K."}, {"member": "Pt(CH3)3Cp", "note": "None up to 923 K in rev-vdW-DF2, r²SCAN+rVV10, optB88-vdW and RPBE. The cycles already deposit from 873 K in rev-vdW-DF2 (solid C) and 798 K in optB88-vdW (solid C), and only the favouring of that solid keeps this from counting. How much of it would form wasn't calculated. As the precursor lands, a ligand already lets go of much of its hold on the metal, so its binding includes that, and its first barriers aren't those of the whole molecule. Whether a search finds such a form is partly chance, and can make similar precursors' binding differ by over 2 eV. The precursor's carbon has no sink in the model's main runs, so any that stays shuts the face, and limits the growth by assumption. A lack of deposition by the precursor alone, or a window's upper end, is therefore no sign that it's stable. In the other limit, if its carbon can also become graphite with no barrier, which may be too easy, the precursor alone first goes on depositing at 425 °C in rev-vdW-DF2. Only bare C atoms and chains become graphite, so any other fragments can jam the face, and delay that by over 100 K."}, {"member": "Pt(MeCp)(CH3)3", "note": "None up to 923 K in rev-vdW-DF2, r²SCAN+rVV10, optB88-vdW and RPBE. The cycles already deposit from 873 K in rev-vdW-DF2 (solid C) and 823 K in optB88-vdW (solid C), and only the favouring of that solid keeps this from counting. How much of it would form wasn't calculated. The precursor's carbon has no sink in the model's main runs, so any that stays shuts the face, and limits the growth by assumption. A lack of deposition by the precursor alone, or a window's upper end, is therefore no sign that it's stable. In the other limit, if its carbon can also become graphite with no barrier, which may be too easy, the precursor alone first goes on depositing at 425 °C in rev-vdW-DF2. Only bare C atoms and chains become graphite, so any other fragments can jam the face, and delay that by over 100 K."}, {"member": "Pt(PF3)4", "note": "None up to 923 K in RPBE. Perhaps lower in r²SCAN+rVV10. The cycles already deposit from 323 K in rev-vdW-DF2 (solid C) and 323 K in optB88-vdW (solid C), and only the favouring of that solid keeps this from counting. How much of it would form wasn't calculated. Its outcome depends on steps whose tops weren't found.", "rev-vdW-DF2": 498.0, "r²SCAN+rVV10": 323.0, "optB88-vdW": 473.0}, {"member": "Pt(acac)2", "note": "None up to 923 K in rev-vdW-DF2, r²SCAN+rVV10, optB88-vdW and RPBE. The cycles already deposit from 698 K in rev-vdW-DF2 (solid C), 648 K in r²SCAN+rVV10 (solid C) and 598 K in optB88-vdW (solid C), and only the favouring of that solid keeps this from counting. How much of it would form wasn't calculated. The precursor's carbon has no sink in the model's main runs, so any that stays shuts the face, and limits the growth by assumption. A lack of deposition by the precursor alone, or a window's upper end, is therefore no sign that it's stable. In the other limit, if its carbon can also become graphite with no barrier, which may be too easy, the precursor alone first goes on depositing at 175 °C in rev-vdW-DF2. Only bare C atoms and chains become graphite, so any other fragments can jam the face, and delay that by over 100 K. Growth counts as self-limited at 550 to 650 °C in r²SCAN+rVV10, though it's unlimited at a lower temperature. Only thresholds tell the two apart, so it may still rise in step with the dose."}, {"member": "PtF6", "note": "None up to 923 K in RPBE. At 100 °C rev-vdW-DF2 favours solid PtF4 after PtF6, by 0.26 eV an atom; and C after CH3OH, by 0.07 eV an atom. The model keeps such atoms on top, for another dose to remove, so a real film may be less pure, or that solid. Its outcome depends on steps whose tops weren't found. PtF4 or PtF5 leaves as fast as its vapour pressure in the model allows at 50 to 75 °C in rev-vdW-DF2; 175 to 225 °C in r²SCAN+rVV10; 100 to 150 °C in optB88-vdW. That rate is an upper bound, and the pressure can be several powers of ten off, so any etching, onset or end of growth there is unsure. At 150 °C in r²SCAN+rVV10 the cycles don't settle, but swing, and their mean is given. Such swings need the model's uniform layer, and may not be real.", "rev-vdW-DF2": 348.0, "r²SCAN+rVV10": 423.0, "optB88-vdW": 398.0}], "agreement": {"margin": 25.0, "all methods": {"on_each_member's_sign": {"agree": 2, "disagree": 0}, "on_each_pair's_order": {"agree": 0, "disagree": 1}}, "rev-vdW-DF2 against r²SCAN+rVV10": {"on_each_member's_sign": {"agree": 2, "disagree": 0}, "on_each_pair's_order": {"agree": 0, "disagree": 1}, "mean_difference": 50.0, "mean_absolute_difference_as_percent_of_the_mean_size": 33.5, "mean_absolute_difference_in_changes_between_members_as_percent_of_their_mean_size": 250.0}, "optB88-vdW against r²SCAN+rVV10": {"on_each_member's_sign": {"agree": 2, "disagree": 0}, "on_each_pair's_order": {"agree": 0, "disagree": 1}, "mean_difference": 62.5, "mean_absolute_difference_as_percent_of_the_mean_size": 23.5, "mean_absolute_difference_in_changes_between_members_as_percent_of_their_mean_size": 175.0}}}, {"quantity": "the lowest temperature at which the precursor by itself goes on depositing its metal, or a carbide, nitride, oxide or phosphide of it, in K", "methods_and_checks": ["Our own mean-field simulations of thermal ALD on one face of the film, every 25 °C from 50 to 650 °C, with rate constants from plane-wave DFT: rev-vdW-DF2's structures and vibrations, and each functional's single points. Doses are 10 Pa of the precursor for 2 s and 100 Pa of each co-reactant for 10 s. optB88-vdW is close kin to rev-vdW-DF2, and RPBE has no dispersion, which can give a molecule a false barrier to landing. The model has only the film's own surface and buries free carbon only where a quantity says so, so it can miss the decomposition that ends a real window. It assumes that by-products never return, so that an uphill cycle can run, that a dose of Si or B limits itself, and that just one layer of a compound film can react in a cycle, and mixes freely. It also assumes that H and a co-reactant's own species don't crowd the precursor's, though in DFT's layers they do. Many windows rest on that, so a note gives rev-vdW-DF2's value with shared crowding where it differs. Each cycle has its own list of steps, whose choice can change a carbon-bearing precursor's growth hundreds of times, and decide whether there is any. A full layer can jam, since a step's products need their whole size in it, which can give a false lack of growth. Growth can be very sensitive to those sizes: making one residue 7% smaller cut one cycle's a hundredfold, and giving fragments that differ only in H their own sizes, in place of one, moved some onsets by over 200 K, in several functionals alike. Growth counts as the film's where it's near its composition, the precursor doesn't go on depositing with its residues, and no one foreign solid stays favoured, with over one atom a nm² of its foreign elements on the face, through all the doses (in unlimited growth, the precursor's) of the last cycle, or of most of the last ones where they swing. One usually is after some dose, so a real film may be impure. Growth doesn't count as self-limited where a longer dose of the precursor, or of a co-reactant with Al or Zn, was found to raise the deposit steeply, to several layers. All four functionals put every checked deposition from a halide, a carbonyl or RuO4 too far uphill, by about half of its enthalpy's mean size, so a lack of growth, or etching, may be false even where they agree. This model missed our pass mark against published processes (70% of each outcome right, and temperatures within 50 K, better than guessing their median and 75% in order). So did an earlier version, whose cases guided its changes. It ran at its own doses, on flat faces, and is fitted to no case, but wasn't built blind to any. Growth counted, self-limited or not, at any temperature that the paper tried, unless one foreign solid stayed favoured. The figures are rev-vdW-DF2's. Its new cases are too few for a pass. Of 6 processes that grew the metal, it grew it in 3, but all of those are just old cases with one more dose. In 6 that grew an oxide or a nitride, it grew no metal, but nothing else either. For 7 precursors, its temperatures of decomposition were a mean 219 K from the published ones (42% of the absolute temperature; +162 K with its sign), or 120 K (23%; +40 K) if their carbon can become graphite, against 85 K for guessing their median. Many of the published ones are only upper bounds, and one is disputed. On the old cases, which are no test of the changes, it grew the metal in 19 of the 24 that did (RPBE in 4, and rev-vdW-DF2 in 2 if every adsorbate crowds every other), and wrongly in 3 of the 11 that didn't. It was off by 78 K (16%; +58 K) in 18 lowest reported temperatures of growth, against 47 K for guessing, and by 267 K (50%; +255 K) in 8 of decomposition, or 126 K (24%; +37 K) with graphite, against 86 K. Temperatures outside 50 to 650 °C count as those ends, and without graphite 9 of the 15 precursors didn't decompose below 650 °C. Most of the processes that grew the metal burn the ligands of Ru, Rh or Ir, and none confirms the model's growth from a chloride, or of a silicide or an aluminide. The model also missed our pass mark on published processes for Co, Cu, Ni, Pt, W and four nitrides, with no silicide or aluminide among them. They were listed beforehand, but the model was then changed after runs on closely related cycles, and a few weren't calculated. In rev-vdW-DF2 it grew the metal in 13 of 15 that did (7 if every adsorbate crowds every other, and 4 in RPBE), though two of those were only a Cu precursor's own decomposition. The count stayed at 13 until more of nitrogen's steps were added, which made it 14, but that came after these results had been seen, so the gain is no test. It grew the metal in just 2 of 12 more that had been set aside as poorer tests. It grew a conducting nitride in 2 of 10 that did, and only from 450 °C. Of 28 that gave an oxide, another nitride or nothing, it wrongly grew the conductor in 11 (4 with that crowding), and nothing in 14. With O₂ or O₃ as the only co-reactant, all 12 processes of Co, Cu, Ni and W really gave oxides, but it gave the metal in 7. It was off by a mean 122 K (23% of the absolute temperature; +89 K with its sign) in 11 lowest reported temperatures of growth, most of all on the nitrides, against 79 K for guessing their median. In 11 temperatures of decomposition, many only bounds and none on Cu or Ni, it was off by 264 K (51%; +264 K), or 135 K (26%; +84 K) with graphite, against 66 K. Those figures count as 650 °C the 2 that didn't grow below that, and the 7 that didn't decompose (1 with graphite)."], "members": [{"member": "Pt(CH2CHCH2)2", "note": "Perhaps lower in rev-vdW-DF2, r²SCAN+rVV10 and optB88-vdW. As the precursor lands, a ligand already lets go of much of its hold on the metal, so its binding includes that, and its first barriers aren't those of the whole molecule. Whether a search finds such a form is partly chance, and can make similar precursors' binding differ by over 2 eV. The precursor's carbon has no sink in the model's main runs, so any that stays shuts the face, and limits the growth by assumption. A lack of deposition by the precursor alone, or a window's upper end, is therefore no sign that it's stable. In the other limit, if its carbon can also become graphite with no barrier, which may be too easy, the precursor alone first goes on depositing at 50 °C in rev-vdW-DF2. Only bare C atoms and chains become graphite, so any other fragments can jam the face, and delay that by over 100 K.", "rev-vdW-DF2": 323.0, "r²SCAN+rVV10": 323.0, "optB88-vdW": 323.0, "RPBE": 473.0}, {"member": "Pt(CH3)2(CO)2", "note": "With shared crowding, 473 K. The precursor's carbon has no sink in the model's main runs, so any that stays shuts the face, and limits the growth by assumption. A lack of deposition by the precursor alone, or a window's upper end, is therefore no sign that it's stable. In the other limit, if its carbon can also become graphite with no barrier, which may be too easy, the precursor alone first goes on depositing at 125 °C in rev-vdW-DF2. Only bare C atoms and chains become graphite, so any other fragments can jam the face, and delay that by over 100 K.", "rev-vdW-DF2": 398.0, "r²SCAN+rVV10": 398.0, "optB88-vdW": 398.0, "RPBE": 398.0}, {"member": "Pt(CH3)2(cod)", "note": "No temperature can be given in rev-vdW-DF2, r²SCAN+rVV10, optB88-vdW and RPBE. As the precursor lands, a ligand already lets go of much of its hold on the metal, so its binding includes that, and its first barriers aren't those of the whole molecule. Whether a search finds such a form is partly chance, and can make similar precursors' binding differ by over 2 eV. The precursor's carbon has no sink in the model's main runs, so any that stays shuts the face, and limits the growth by assumption. A lack of deposition by the precursor alone, or a window's upper end, is therefore no sign that it's stable. In the other limit, if its carbon can also become graphite with no barrier, which may be too easy, the precursor alone first goes on depositing at 450 °C in rev-vdW-DF2. Only bare C atoms and chains become graphite, so any other fragments can jam the face, and delay that by over 100 K."}, {"member": "Pt(CH3)3Cp", "note": "No temperature can be given in rev-vdW-DF2, r²SCAN+rVV10 and RPBE. As the precursor lands, a ligand already lets go of much of its hold on the metal, so its binding includes that, and its first barriers aren't those of the whole molecule. Whether a search finds such a form is partly chance, and can make similar precursors' binding differ by over 2 eV. The precursor's carbon has no sink in the model's main runs, so any that stays shuts the face, and limits the growth by assumption. A lack of deposition by the precursor alone, or a window's upper end, is therefore no sign that it's stable. In the other limit, if its carbon can also become graphite with no barrier, which may be too easy, the precursor alone first goes on depositing at 425 °C in rev-vdW-DF2. Only bare C atoms and chains become graphite, so any other fragments can jam the face, and delay that by over 100 K.", "optB88-vdW": 923.0}, {"member": "Pt(MeCp)(CH3)3", "note": "No temperature can be given in rev-vdW-DF2, r²SCAN+rVV10 and RPBE. The precursor's carbon has no sink in the model's main runs, so any that stays shuts the face, and limits the growth by assumption. A lack of deposition by the precursor alone, or a window's upper end, is therefore no sign that it's stable. In the other limit, if its carbon can also become graphite with no barrier, which may be too easy, the precursor alone first goes on depositing at 425 °C in rev-vdW-DF2. Only bare C atoms and chains become graphite, so any other fragments can jam the face, and delay that by over 100 K.", "optB88-vdW": 923.0}, {"member": "Pt(PF3)4", "note": "None up to 923 K in RPBE. Perhaps lower in rev-vdW-DF2, r²SCAN+rVV10 and optB88-vdW. Its outcome depends on steps whose tops weren't found.", "rev-vdW-DF2": 323.0, "r²SCAN+rVV10": 323.0, "optB88-vdW": 323.0}, {"member": "Pt(acac)2", "note": "No temperature can be given in rev-vdW-DF2 and RPBE. The precursor's carbon has no sink in the model's main runs, so any that stays shuts the face, and limits the growth by assumption. A lack of deposition by the precursor alone, or a window's upper end, is therefore no sign that it's stable. In the other limit, if its carbon can also become graphite with no barrier, which may be too easy, the precursor alone first goes on depositing at 175 °C in rev-vdW-DF2. Only bare C atoms and chains become graphite, so any other fragments can jam the face, and delay that by over 100 K.", "r²SCAN+rVV10": 673.0, "optB88-vdW": 598.0}, {"member": "PtF6", "note": "None up to 923 K in rev-vdW-DF2, r²SCAN+rVV10, optB88-vdW and RPBE. Its outcome depends on steps whose tops weren't found. PtF4 leaves as fast as its vapour pressure in the model allows at 50 to 75 °C in rev-vdW-DF2; 175 °C in r²SCAN+rVV10; 125 °C in optB88-vdW. That rate is an upper bound, and the pressure can be several powers of ten off, so any etching, onset or end of growth there is unsure."}], "agreement": {"margin": 25.0, "all methods but RPBE": {"on_each_member's_sign": {"agree": 4, "disagree": 0}, "on_each_pair's_order": {"agree": 5, "disagree": 0, "too_close_to_tell": 1}}, "all methods": {"on_each_member's_sign": {"agree": 4, "disagree": 0}, "on_each_pair's_order": {"agree": 4, "disagree": 1, "too_close_to_tell": 1}}, "r²SCAN+rVV10 against optB88-vdW": {"on_each_member's_sign": {"agree": 4, "disagree": 0}, "on_each_pair's_order": {"agree": 5, "disagree": 0, "too_close_to_tell": 1}, "mean_difference": 18.8, "mean_absolute_difference_as_percent_of_the_mean_size": 4.6, "mean_absolute_difference_in_changes_between_members_as_percent_of_their_mean_size": 25.0}, "rev-vdW-DF2 against optB88-vdW": {"on_each_member's_sign": {"agree": 3, "disagree": 0}, "on_each_pair's_order": {"agree": 2, "disagree": 0, "too_close_to_tell": 1}, "mean_difference": 0.0, "mean_absolute_difference_as_percent_of_the_mean_size": 0.0, "mean_absolute_difference_in_changes_between_members_as_percent_of_their_mean_size": 0.0}, "RPBE against optB88-vdW": {"on_each_member's_sign": {"agree": 2, "disagree": 0}, "on_each_pair's_order": {"agree": 0, "disagree": 1}, "mean_difference": 75.0, "mean_absolute_difference_as_percent_of_the_mean_size": 20.8, "mean_absolute_difference_in_changes_between_members_as_percent_of_their_mean_size": 200.0}}}, {"quantity": "the lowest temperature at which one dose of the precursor by itself leaves a C atom a nm² in broken ligands, in K", "methods_and_checks": ["Our own mean-field simulations of thermal ALD on one face of the film, every 25 °C from 50 to 650 °C, with rate constants from plane-wave DFT: rev-vdW-DF2's structures and vibrations, and each functional's single points. Doses are 10 Pa of the precursor for 2 s and 100 Pa of each co-reactant for 10 s. optB88-vdW is close kin to rev-vdW-DF2, and RPBE has no dispersion, which can give a molecule a false barrier to landing. The model has only the film's own surface and buries free carbon only where a quantity says so, so it can miss the decomposition that ends a real window. It assumes that by-products never return, so that an uphill cycle can run, that a dose of Si or B limits itself, and that just one layer of a compound film can react in a cycle, and mixes freely. It also assumes that H and a co-reactant's own species don't crowd the precursor's, though in DFT's layers they do. Many windows rest on that, so a note gives rev-vdW-DF2's value with shared crowding where it differs. Each cycle has its own list of steps, whose choice can change a carbon-bearing precursor's growth hundreds of times, and decide whether there is any. A full layer can jam, since a step's products need their whole size in it, which can give a false lack of growth. Growth can be very sensitive to those sizes: making one residue 7% smaller cut one cycle's a hundredfold, and giving fragments that differ only in H their own sizes, in place of one, moved some onsets by over 200 K, in several functionals alike. Growth counts as the film's where it's near its composition, the precursor doesn't go on depositing with its residues, and no one foreign solid stays favoured, with over one atom a nm² of its foreign elements on the face, through all the doses (in unlimited growth, the precursor's) of the last cycle, or of most of the last ones where they swing. One usually is after some dose, so a real film may be impure. Growth doesn't count as self-limited where a longer dose of the precursor, or of a co-reactant with Al or Zn, was found to raise the deposit steeply, to several layers. All four functionals put every checked deposition from a halide, a carbonyl or RuO4 too far uphill, by about half of its enthalpy's mean size, so a lack of growth, or etching, may be false even where they agree. This model missed our pass mark against published processes (70% of each outcome right, and temperatures within 50 K, better than guessing their median and 75% in order). So did an earlier version, whose cases guided its changes. It ran at its own doses, on flat faces, and is fitted to no case, but wasn't built blind to any. Growth counted, self-limited or not, at any temperature that the paper tried, unless one foreign solid stayed favoured. The figures are rev-vdW-DF2's. Its new cases are too few for a pass. Of 6 processes that grew the metal, it grew it in 3, but all of those are just old cases with one more dose. In 6 that grew an oxide or a nitride, it grew no metal, but nothing else either. For 7 precursors, its temperatures of decomposition were a mean 219 K from the published ones (42% of the absolute temperature; +162 K with its sign), or 120 K (23%; +40 K) if their carbon can become graphite, against 85 K for guessing their median. Many of the published ones are only upper bounds, and one is disputed. On the old cases, which are no test of the changes, it grew the metal in 19 of the 24 that did (RPBE in 4, and rev-vdW-DF2 in 2 if every adsorbate crowds every other), and wrongly in 3 of the 11 that didn't. It was off by 78 K (16%; +58 K) in 18 lowest reported temperatures of growth, against 47 K for guessing, and by 267 K (50%; +255 K) in 8 of decomposition, or 126 K (24%; +37 K) with graphite, against 86 K. Temperatures outside 50 to 650 °C count as those ends, and without graphite 9 of the 15 precursors didn't decompose below 650 °C. Most of the processes that grew the metal burn the ligands of Ru, Rh or Ir, and none confirms the model's growth from a chloride, or of a silicide or an aluminide. The model also missed our pass mark on published processes for Co, Cu, Ni, Pt, W and four nitrides, with no silicide or aluminide among them. They were listed beforehand, but the model was then changed after runs on closely related cycles, and a few weren't calculated. In rev-vdW-DF2 it grew the metal in 13 of 15 that did (7 if every adsorbate crowds every other, and 4 in RPBE), though two of those were only a Cu precursor's own decomposition. The count stayed at 13 until more of nitrogen's steps were added, which made it 14, but that came after these results had been seen, so the gain is no test. It grew the metal in just 2 of 12 more that had been set aside as poorer tests. It grew a conducting nitride in 2 of 10 that did, and only from 450 °C. Of 28 that gave an oxide, another nitride or nothing, it wrongly grew the conductor in 11 (4 with that crowding), and nothing in 14. With O₂ or O₃ as the only co-reactant, all 12 processes of Co, Cu, Ni and W really gave oxides, but it gave the metal in 7. It was off by a mean 122 K (23% of the absolute temperature; +89 K with its sign) in 11 lowest reported temperatures of growth, most of all on the nitrides, against 79 K for guessing their median. In 11 temperatures of decomposition, many only bounds and none on Cu or Ni, it was off by 264 K (51%; +264 K), or 135 K (26%; +84 K) with graphite, against 66 K. Those figures count as 650 °C the 2 that didn't grow below that, and the 7 that didn't decompose (1 with graphite)."], "members": [{"member": "Pt(CH2CHCH2)2", "note": "Perhaps lower in rev-vdW-DF2, r²SCAN+rVV10 and optB88-vdW. As the precursor lands, a ligand already lets go of much of its hold on the metal, so its binding includes that, and its first barriers aren't those of the whole molecule. Whether a search finds such a form is partly chance, and can make similar precursors' binding differ by over 2 eV. The precursor's carbon has no sink in the model's main runs, so any that stays shuts the face, and limits the growth by assumption. A lack of deposition by the precursor alone, or a window's upper end, is therefore no sign that it's stable. In the other limit, if its carbon can also become graphite with no barrier, which may be too easy, the precursor alone first goes on depositing at 50 °C in rev-vdW-DF2. Only bare C atoms and chains become graphite, so any other fragments can jam the face, and delay that by over 100 K.", "rev-vdW-DF2": 323.0, "r²SCAN+rVV10": 323.0, "optB88-vdW": 323.0, "RPBE": 348.0}, {"member": "Pt(CH3)2(CO)2", "note": "Perhaps lower in rev-vdW-DF2, r²SCAN+rVV10, optB88-vdW and RPBE. The precursor's carbon has no sink in the model's main runs, so any that stays shuts the face, and limits the growth by assumption. A lack of deposition by the precursor alone, or a window's upper end, is therefore no sign that it's stable. In the other limit, if its carbon can also become graphite with no barrier, which may be too easy, the precursor alone first goes on depositing at 125 °C in rev-vdW-DF2. Only bare C atoms and chains become graphite, so any other fragments can jam the face, and delay that by over 100 K.", "rev-vdW-DF2": 323.0, "r²SCAN+rVV10": 323.0, "optB88-vdW": 323.0, "RPBE": 323.0}, {"member": "Pt(CH3)2(cod)", "note": "None up to 923 K in RPBE. Perhaps lower in rev-vdW-DF2, r²SCAN+rVV10 and optB88-vdW. As the precursor lands, a ligand already lets go of much of its hold on the metal, so its binding includes that, and its first barriers aren't those of the whole molecule. Whether a search finds such a form is partly chance, and can make similar precursors' binding differ by over 2 eV. The precursor's carbon has no sink in the model's main runs, so any that stays shuts the face, and limits the growth by assumption. A lack of deposition by the precursor alone, or a window's upper end, is therefore no sign that it's stable. In the other limit, if its carbon can also become graphite with no barrier, which may be too easy, the precursor alone first goes on depositing at 450 °C in rev-vdW-DF2. Only bare C atoms and chains become graphite, so any other fragments can jam the face, and delay that by over 100 K.", "rev-vdW-DF2": 323.0, "r²SCAN+rVV10": 323.0, "optB88-vdW": 323.0}, {"member": "Pt(CH3)3Cp", "note": "None up to 923 K in RPBE. Perhaps lower in rev-vdW-DF2, r²SCAN+rVV10 and optB88-vdW. As the precursor lands, a ligand already lets go of much of its hold on the metal, so its binding includes that, and its first barriers aren't those of the whole molecule. Whether a search finds such a form is partly chance, and can make similar precursors' binding differ by over 2 eV. The precursor's carbon has no sink in the model's main runs, so any that stays shuts the face, and limits the growth by assumption. A lack of deposition by the precursor alone, or a window's upper end, is therefore no sign that it's stable. In the other limit, if its carbon can also become graphite with no barrier, which may be too easy, the precursor alone first goes on depositing at 425 °C in rev-vdW-DF2. Only bare C atoms and chains become graphite, so any other fragments can jam the face, and delay that by over 100 K.", "rev-vdW-DF2": 323.0, "r²SCAN+rVV10": 323.0, "optB88-vdW": 323.0}, {"member": "Pt(MeCp)(CH3)3", "note": "None up to 923 K in RPBE. Perhaps lower in rev-vdW-DF2, r²SCAN+rVV10 and optB88-vdW. The precursor's carbon has no sink in the model's main runs, so any that stays shuts the face, and limits the growth by assumption. A lack of deposition by the precursor alone, or a window's upper end, is therefore no sign that it's stable. In the other limit, if its carbon can also become graphite with no barrier, which may be too easy, the precursor alone first goes on depositing at 425 °C in rev-vdW-DF2. Only bare C atoms and chains become graphite, so any other fragments can jam the face, and delay that by over 100 K.", "rev-vdW-DF2": 323.0, "r²SCAN+rVV10": 323.0, "optB88-vdW": 323.0}, {"member": "Pt(acac)2", "note": "None up to 923 K in RPBE. Perhaps lower in rev-vdW-DF2, r²SCAN+rVV10 and optB88-vdW. The precursor's carbon has no sink in the model's main runs, so any that stays shuts the face, and limits the growth by assumption. A lack of deposition by the precursor alone, or a window's upper end, is therefore no sign that it's stable. In the other limit, if its carbon can also become graphite with no barrier, which may be too easy, the precursor alone first goes on depositing at 175 °C in rev-vdW-DF2. Only bare C atoms and chains become graphite, so any other fragments can jam the face, and delay that by over 100 K.", "rev-vdW-DF2": 323.0, "r²SCAN+rVV10": 323.0, "optB88-vdW": 323.0}], "agreement": {"margin": 25.0, "all methods but RPBE": {"on_each_member's_sign": {"agree": 6, "disagree": 0}, "on_each_pair's_order": {"agree": 0, "disagree": 0, "too_close_to_tell": 15}}, "all methods": {"on_each_member's_sign": {"agree": 6, "disagree": 0}, "on_each_pair's_order": {"agree": 0, "disagree": 0, "too_close_to_tell": 15}}, "r²SCAN+rVV10 against rev-vdW-DF2": {"on_each_member's_sign": {"agree": 6, "disagree": 0}, "on_each_pair's_order": {"agree": 0, "disagree": 0, "too_close_to_tell": 15}, "mean_difference": 0.0, "mean_absolute_difference_as_percent_of_the_mean_size": 0.0, "mean_absolute_difference_in_changes_between_members_as_percent_of_their_mean_size": null}, "optB88-vdW against rev-vdW-DF2": {"on_each_member's_sign": {"agree": 6, "disagree": 0}, "on_each_pair's_order": {"agree": 0, "disagree": 0, "too_close_to_tell": 15}, "mean_difference": 0.0, "mean_absolute_difference_as_percent_of_the_mean_size": 0.0, "mean_absolute_difference_in_changes_between_members_as_percent_of_their_mean_size": null}, "RPBE against rev-vdW-DF2": {"on_each_member's_sign": {"agree": 2, "disagree": 0}, "on_each_pair's_order": {"agree": 0, "disagree": 0, "too_close_to_tell": 1}, "mean_difference": 12.5, "mean_absolute_difference_as_percent_of_the_mean_size": 3.9, "mean_absolute_difference_in_changes_between_members_as_percent_of_their_mean_size": null}}}, {"quantity": "the lowest temperature at which the precursor by itself goes on depositing if its carbon can also become graphite with no barrier, in K", "methods_and_checks": ["Our own mean-field simulations of thermal ALD on one face of the film, every 25 °C from 50 to 650 °C, with rate constants from plane-wave DFT: rev-vdW-DF2's structures and vibrations, and each functional's single points. Doses are 10 Pa of the precursor for 2 s and 100 Pa of each co-reactant for 10 s. optB88-vdW is close kin to rev-vdW-DF2, and RPBE has no dispersion, which can give a molecule a false barrier to landing. The model has only the film's own surface and buries free carbon only where a quantity says so, so it can miss the decomposition that ends a real window. It assumes that by-products never return, so that an uphill cycle can run, that a dose of Si or B limits itself, and that just one layer of a compound film can react in a cycle, and mixes freely. It also assumes that H and a co-reactant's own species don't crowd the precursor's, though in DFT's layers they do. Many windows rest on that, so a note gives rev-vdW-DF2's value with shared crowding where it differs. Each cycle has its own list of steps, whose choice can change a carbon-bearing precursor's growth hundreds of times, and decide whether there is any. A full layer can jam, since a step's products need their whole size in it, which can give a false lack of growth. Growth can be very sensitive to those sizes: making one residue 7% smaller cut one cycle's a hundredfold, and giving fragments that differ only in H their own sizes, in place of one, moved some onsets by over 200 K, in several functionals alike. Growth counts as the film's where it's near its composition, the precursor doesn't go on depositing with its residues, and no one foreign solid stays favoured, with over one atom a nm² of its foreign elements on the face, through all the doses (in unlimited growth, the precursor's) of the last cycle, or of most of the last ones where they swing. One usually is after some dose, so a real film may be impure. Growth doesn't count as self-limited where a longer dose of the precursor, or of a co-reactant with Al or Zn, was found to raise the deposit steeply, to several layers. All four functionals put every checked deposition from a halide, a carbonyl or RuO4 too far uphill, by about half of its enthalpy's mean size, so a lack of growth, or etching, may be false even where they agree. This model missed our pass mark against published processes (70% of each outcome right, and temperatures within 50 K, better than guessing their median and 75% in order). So did an earlier version, whose cases guided its changes. It ran at its own doses, on flat faces, and is fitted to no case, but wasn't built blind to any. Growth counted, self-limited or not, at any temperature that the paper tried, unless one foreign solid stayed favoured. The figures are rev-vdW-DF2's. Its new cases are too few for a pass. Of 6 processes that grew the metal, it grew it in 3, but all of those are just old cases with one more dose. In 6 that grew an oxide or a nitride, it grew no metal, but nothing else either. For 7 precursors, its temperatures of decomposition were a mean 219 K from the published ones (42% of the absolute temperature; +162 K with its sign), or 120 K (23%; +40 K) if their carbon can become graphite, against 85 K for guessing their median. Many of the published ones are only upper bounds, and one is disputed. On the old cases, which are no test of the changes, it grew the metal in 19 of the 24 that did (RPBE in 4, and rev-vdW-DF2 in 2 if every adsorbate crowds every other), and wrongly in 3 of the 11 that didn't. It was off by 78 K (16%; +58 K) in 18 lowest reported temperatures of growth, against 47 K for guessing, and by 267 K (50%; +255 K) in 8 of decomposition, or 126 K (24%; +37 K) with graphite, against 86 K. Temperatures outside 50 to 650 °C count as those ends, and without graphite 9 of the 15 precursors didn't decompose below 650 °C. Most of the processes that grew the metal burn the ligands of Ru, Rh or Ir, and none confirms the model's growth from a chloride, or of a silicide or an aluminide. The model also missed our pass mark on published processes for Co, Cu, Ni, Pt, W and four nitrides, with no silicide or aluminide among them. They were listed beforehand, but the model was then changed after runs on closely related cycles, and a few weren't calculated. In rev-vdW-DF2 it grew the metal in 13 of 15 that did (7 if every adsorbate crowds every other, and 4 in RPBE), though two of those were only a Cu precursor's own decomposition. The count stayed at 13 until more of nitrogen's steps were added, which made it 14, but that came after these results had been seen, so the gain is no test. It grew the metal in just 2 of 12 more that had been set aside as poorer tests. It grew a conducting nitride in 2 of 10 that did, and only from 450 °C. Of 28 that gave an oxide, another nitride or nothing, it wrongly grew the conductor in 11 (4 with that crowding), and nothing in 14. With O₂ or O₃ as the only co-reactant, all 12 processes of Co, Cu, Ni and W really gave oxides, but it gave the metal in 7. It was off by a mean 122 K (23% of the absolute temperature; +89 K with its sign) in 11 lowest reported temperatures of growth, most of all on the nitrides, against 79 K for guessing their median. In 11 temperatures of decomposition, many only bounds and none on Cu or Ni, it was off by 264 K (51%; +264 K), or 135 K (26%; +84 K) with graphite, against 66 K. Those figures count as 650 °C the 2 that didn't grow below that, and the 7 that didn't decompose (1 with graphite)."], "members": [{"member": "Pt(CH2CHCH2)2", "note": "Perhaps lower in rev-vdW-DF2, r²SCAN+rVV10 and optB88-vdW. As the precursor lands, a ligand already lets go of much of its hold on the metal, so its binding includes that, and its first barriers aren't those of the whole molecule. Whether a search finds such a form is partly chance, and can make similar precursors' binding differ by over 2 eV. The precursor's carbon has no sink in the model's main runs, so any that stays shuts the face, and limits the growth by assumption. A lack of deposition by the precursor alone, or a window's upper end, is therefore no sign that it's stable. In the other limit, if its carbon can also become graphite with no barrier, which may be too easy, the precursor alone first goes on depositing at 50 °C in rev-vdW-DF2. Only bare C atoms and chains become graphite, so any other fragments can jam the face, and delay that by over 100 K.", "rev-vdW-DF2": 323.0, "r²SCAN+rVV10": 323.0, "optB88-vdW": 323.0, "RPBE": 473.0}, {"member": "Pt(CH3)2(CO)2", "note": "With shared crowding, 473 K. The precursor's carbon has no sink in the model's main runs, so any that stays shuts the face, and limits the growth by assumption. A lack of deposition by the precursor alone, or a window's upper end, is therefore no sign that it's stable. In the other limit, if its carbon can also become graphite with no barrier, which may be too easy, the precursor alone first goes on depositing at 125 °C in rev-vdW-DF2. Only bare C atoms and chains become graphite, so any other fragments can jam the face, and delay that by over 100 K.", "rev-vdW-DF2": 398.0, "r²SCAN+rVV10": 398.0, "optB88-vdW": 398.0, "RPBE": 398.0}, {"member": "Pt(CH3)2(cod)", "note": "No temperature can be given in RPBE. With shared crowding, 673 K. As the precursor lands, a ligand already lets go of much of its hold on the metal, so its binding includes that, and its first barriers aren't those of the whole molecule. Whether a search finds such a form is partly chance, and can make similar precursors' binding differ by over 2 eV. The precursor's carbon has no sink in the model's main runs, so any that stays shuts the face, and limits the growth by assumption. A lack of deposition by the precursor alone, or a window's upper end, is therefore no sign that it's stable. In the other limit, if its carbon can also become graphite with no barrier, which may be too easy, the precursor alone first goes on depositing at 450 °C in rev-vdW-DF2. Only bare C atoms and chains become graphite, so any other fragments can jam the face, and delay that by over 100 K.", "rev-vdW-DF2": 723.0, "r²SCAN+rVV10": 773.0, "optB88-vdW": 673.0}, {"member": "Pt(CH3)3Cp", "note": "No temperature can be given in RPBE. With shared crowding, 723 K. As the precursor lands, a ligand already lets go of much of its hold on the metal, so its binding includes that, and its first barriers aren't those of the whole molecule. Whether a search finds such a form is partly chance, and can make similar precursors' binding differ by over 2 eV. The precursor's carbon has no sink in the model's main runs, so any that stays shuts the face, and limits the growth by assumption. A lack of deposition by the precursor alone, or a window's upper end, is therefore no sign that it's stable. In the other limit, if its carbon can also become graphite with no barrier, which may be too easy, the precursor alone first goes on depositing at 425 °C in rev-vdW-DF2. Only bare C atoms and chains become graphite, so any other fragments can jam the face, and delay that by over 100 K.", "rev-vdW-DF2": 698.0, "r²SCAN+rVV10": 773.0, "optB88-vdW": 698.0}, {"member": "Pt(MeCp)(CH3)3", "note": "No temperature can be given in RPBE. With shared crowding, 673 K. The precursor's carbon has no sink in the model's main runs, so any that stays shuts the face, and limits the growth by assumption. A lack of deposition by the precursor alone, or a window's upper end, is therefore no sign that it's stable. In the other limit, if its carbon can also become graphite with no barrier, which may be too easy, the precursor alone first goes on depositing at 425 °C in rev-vdW-DF2. Only bare C atoms and chains become graphite, so any other fragments can jam the face, and delay that by over 100 K.", "rev-vdW-DF2": 698.0, "r²SCAN+rVV10": 748.0, "optB88-vdW": 498.0}, {"member": "Pt(acac)2", "note": "No temperature can be given in RPBE. With shared crowding, 473 K. The precursor's carbon has no sink in the model's main runs, so any that stays shuts the face, and limits the growth by assumption. A lack of deposition by the precursor alone, or a window's upper end, is therefore no sign that it's stable. In the other limit, if its carbon can also become graphite with no barrier, which may be too easy, the precursor alone first goes on depositing at 175 °C in rev-vdW-DF2. Only bare C atoms and chains become graphite, so any other fragments can jam the face, and delay that by over 100 K.", "rev-vdW-DF2": 448.0, "r²SCAN+rVV10": 423.0, "optB88-vdW": 473.0}], "agreement": {"margin": 25.0, "all methods but RPBE": {"on_each_member's_sign": {"agree": 6, "disagree": 0}, "on_each_pair's_order": {"agree": 10, "disagree": 0, "too_close_to_tell": 5}}, "all methods": {"on_each_member's_sign": {"agree": 6, "disagree": 0}, "on_each_pair's_order": {"agree": 9, "disagree": 1, "too_close_to_tell": 5}}, "r²SCAN+rVV10 against rev-vdW-DF2": {"on_each_member's_sign": {"agree": 6, "disagree": 0}, "on_each_pair's_order": {"agree": 11, "disagree": 0, "too_close_to_tell": 4}, "mean_difference": 25.0, "mean_absolute_difference_as_percent_of_the_mean_size": 6.1, "mean_absolute_difference_in_changes_between_members_as_percent_of_their_mean_size": 22.2}, "optB88-vdW against rev-vdW-DF2": {"on_each_member's_sign": {"agree": 6, "disagree": 0}, "on_each_pair's_order": {"agree": 11, "disagree": 0, "too_close_to_tell": 4}, "mean_difference": -37.5, "mean_absolute_difference_as_percent_of_the_mean_size": 8.4, "mean_absolute_difference_in_changes_between_members_as_percent_of_their_mean_size": 40.5}, "RPBE against rev-vdW-DF2": {"on_each_member's_sign": {"agree": 2, "disagree": 0}, "on_each_pair's_order": {"agree": 0, "disagree": 1}, "mean_difference": 75.0, "mean_absolute_difference_as_percent_of_the_mean_size": 20.8, "mean_absolute_difference_in_changes_between_members_as_percent_of_their_mean_size": 200.0}}}, {"quantity": "the width of the film's window of self-limited growth up to 400 °C, in K (25 for each temperature in it)", "methods_and_checks": ["Our own mean-field simulations of thermal ALD on one face of the film, every 25 °C from 50 to 650 °C, with rate constants from plane-wave DFT: rev-vdW-DF2's structures and vibrations, and each functional's single points. Doses are 10 Pa of the precursor for 2 s and 100 Pa of each co-reactant for 10 s. optB88-vdW is close kin to rev-vdW-DF2, and RPBE has no dispersion, which can give a molecule a false barrier to landing. The model has only the film's own surface and buries free carbon only where a quantity says so, so it can miss the decomposition that ends a real window. It assumes that by-products never return, so that an uphill cycle can run, that a dose of Si or B limits itself, and that just one layer of a compound film can react in a cycle, and mixes freely. It also assumes that H and a co-reactant's own species don't crowd the precursor's, though in DFT's layers they do. Many windows rest on that, so a note gives rev-vdW-DF2's value with shared crowding where it differs. Each cycle has its own list of steps, whose choice can change a carbon-bearing precursor's growth hundreds of times, and decide whether there is any. A full layer can jam, since a step's products need their whole size in it, which can give a false lack of growth. Growth can be very sensitive to those sizes: making one residue 7% smaller cut one cycle's a hundredfold, and giving fragments that differ only in H their own sizes, in place of one, moved some onsets by over 200 K, in several functionals alike. Growth counts as the film's where it's near its composition, the precursor doesn't go on depositing with its residues, and no one foreign solid stays favoured, with over one atom a nm² of its foreign elements on the face, through all the doses (in unlimited growth, the precursor's) of the last cycle, or of most of the last ones where they swing. One usually is after some dose, so a real film may be impure. Growth doesn't count as self-limited where a longer dose of the precursor, or of a co-reactant with Al or Zn, was found to raise the deposit steeply, to several layers. All four functionals put every checked deposition from a halide, a carbonyl or RuO4 too far uphill, by about half of its enthalpy's mean size, so a lack of growth, or etching, may be false even where they agree. This model missed our pass mark against published processes (70% of each outcome right, and temperatures within 50 K, better than guessing their median and 75% in order). So did an earlier version, whose cases guided its changes. It ran at its own doses, on flat faces, and is fitted to no case, but wasn't built blind to any. Growth counted, self-limited or not, at any temperature that the paper tried, unless one foreign solid stayed favoured. The figures are rev-vdW-DF2's. Its new cases are too few for a pass. Of 6 processes that grew the metal, it grew it in 3, but all of those are just old cases with one more dose. In 6 that grew an oxide or a nitride, it grew no metal, but nothing else either. For 7 precursors, its temperatures of decomposition were a mean 219 K from the published ones (42% of the absolute temperature; +162 K with its sign), or 120 K (23%; +40 K) if their carbon can become graphite, against 85 K for guessing their median. Many of the published ones are only upper bounds, and one is disputed. On the old cases, which are no test of the changes, it grew the metal in 19 of the 24 that did (RPBE in 4, and rev-vdW-DF2 in 2 if every adsorbate crowds every other), and wrongly in 3 of the 11 that didn't. It was off by 78 K (16%; +58 K) in 18 lowest reported temperatures of growth, against 47 K for guessing, and by 267 K (50%; +255 K) in 8 of decomposition, or 126 K (24%; +37 K) with graphite, against 86 K. Temperatures outside 50 to 650 °C count as those ends, and without graphite 9 of the 15 precursors didn't decompose below 650 °C. Most of the processes that grew the metal burn the ligands of Ru, Rh or Ir, and none confirms the model's growth from a chloride, or of a silicide or an aluminide. The model also missed our pass mark on published processes for Co, Cu, Ni, Pt, W and four nitrides, with no silicide or aluminide among them. They were listed beforehand, but the model was then changed after runs on closely related cycles, and a few weren't calculated. In rev-vdW-DF2 it grew the metal in 13 of 15 that did (7 if every adsorbate crowds every other, and 4 in RPBE), though two of those were only a Cu precursor's own decomposition. The count stayed at 13 until more of nitrogen's steps were added, which made it 14, but that came after these results had been seen, so the gain is no test. It grew the metal in just 2 of 12 more that had been set aside as poorer tests. It grew a conducting nitride in 2 of 10 that did, and only from 450 °C. Of 28 that gave an oxide, another nitride or nothing, it wrongly grew the conductor in 11 (4 with that crowding), and nothing in 14. With O₂ or O₃ as the only co-reactant, all 12 processes of Co, Cu, Ni and W really gave oxides, but it gave the metal in 7. It was off by a mean 122 K (23% of the absolute temperature; +89 K with its sign) in 11 lowest reported temperatures of growth, most of all on the nitrides, against 79 K for guessing their median. In 11 temperatures of decomposition, many only bounds and none on Cu or Ni, it was off by 264 K (51%; +264 K), or 135 K (26%; +84 K) with graphite, against 66 K. Those figures count as 650 °C the 2 that didn't grow below that, and the 7 that didn't decompose (1 with graphite)."], "members": [{"member": "Pt(CH2CHCH2)2", "note": "As the precursor lands, a ligand already lets go of much of its hold on the metal, so its binding includes that, and its first barriers aren't those of the whole molecule. Whether a search finds such a form is partly chance, and can make similar precursors' binding differ by over 2 eV. The precursor's carbon has no sink in the model's main runs, so any that stays shuts the face, and limits the growth by assumption. A lack of deposition by the precursor alone, or a window's upper end, is therefore no sign that it's stable. In the other limit, if its carbon can also become graphite with no barrier, which may be too easy, the precursor alone first goes on depositing at 50 °C in rev-vdW-DF2. Only bare C atoms and chains become graphite, so any other fragments can jam the face, and delay that by over 100 K. Growth counts as self-limited at 300 °C in rev-vdW-DF2; 350 to 375 °C in r²SCAN+rVV10; 250 °C in optB88-vdW, though it's unlimited at a lower temperature. Only thresholds tell the two apart, so it may still rise in step with the dose. ", "rev-vdW-DF2": 0.0, "r²SCAN+rVV10": 0.0, "optB88-vdW": 0.0, "RPBE": 0.0}, {"member": "Pt(CH3)2(CO)2", "note": "The precursor's carbon has no sink in the model's main runs, so any that stays shuts the face, and limits the growth by assumption. A lack of deposition by the precursor alone, or a window's upper end, is therefore no sign that it's stable. In the other limit, if its carbon can also become graphite with no barrier, which may be too easy, the precursor alone first goes on depositing at 125 °C in rev-vdW-DF2. Only bare C atoms and chains become graphite, so any other fragments can jam the face, and delay that by over 100 K.", "rev-vdW-DF2": 0.0, "r²SCAN+rVV10": 0.0, "optB88-vdW": 0.0, "RPBE": 0.0}, {"member": "Pt(CH3)2(cod)", "note": "As the precursor lands, a ligand already lets go of much of its hold on the metal, so its binding includes that, and its first barriers aren't those of the whole molecule. Whether a search finds such a form is partly chance, and can make similar precursors' binding differ by over 2 eV. The precursor's carbon has no sink in the model's main runs, so any that stays shuts the face, and limits the growth by assumption. A lack of deposition by the precursor alone, or a window's upper end, is therefore no sign that it's stable. In the other limit, if its carbon can also become graphite with no barrier, which may be too easy, the precursor alone first goes on depositing at 450 °C in rev-vdW-DF2. Only bare C atoms and chains become graphite, so any other fragments can jam the face, and delay that by over 100 K.", "rev-vdW-DF2": 0.0, "r²SCAN+rVV10": 0.0, "optB88-vdW": 0.0, "RPBE": 0.0}, {"member": "Pt(CH3)3Cp", "note": "As the precursor lands, a ligand already lets go of much of its hold on the metal, so its binding includes that, and its first barriers aren't those of the whole molecule. Whether a search finds such a form is partly chance, and can make similar precursors' binding differ by over 2 eV. The precursor's carbon has no sink in the model's main runs, so any that stays shuts the face, and limits the growth by assumption. A lack of deposition by the precursor alone, or a window's upper end, is therefore no sign that it's stable. In the other limit, if its carbon can also become graphite with no barrier, which may be too easy, the precursor alone first goes on depositing at 425 °C in rev-vdW-DF2. Only bare C atoms and chains become graphite, so any other fragments can jam the face, and delay that by over 100 K.", "rev-vdW-DF2": 0.0, "r²SCAN+rVV10": 0.0, "optB88-vdW": 0.0, "RPBE": 0.0}, {"member": "Pt(MeCp)(CH3)3", "note": "The precursor's carbon has no sink in the model's main runs, so any that stays shuts the face, and limits the growth by assumption. A lack of deposition by the precursor alone, or a window's upper end, is therefore no sign that it's stable. In the other limit, if its carbon can also become graphite with no barrier, which may be too easy, the precursor alone first goes on depositing at 425 °C in rev-vdW-DF2. Only bare C atoms and chains become graphite, so any other fragments can jam the face, and delay that by over 100 K.", "rev-vdW-DF2": 0.0, "r²SCAN+rVV10": 0.0, "optB88-vdW": 0.0, "RPBE": 0.0}, {"member": "Pt(PF3)4", "note": "Its outcome depends on steps whose tops weren't found.", "rev-vdW-DF2": 0.0, "r²SCAN+rVV10": 0.0, "optB88-vdW": 0.0, "RPBE": 0.0}, {"member": "Pt(acac)2", "note": "The precursor's carbon has no sink in the model's main runs, so any that stays shuts the face, and limits the growth by assumption. A lack of deposition by the precursor alone, or a window's upper end, is therefore no sign that it's stable. In the other limit, if its carbon can also become graphite with no barrier, which may be too easy, the precursor alone first goes on depositing at 175 °C in rev-vdW-DF2. Only bare C atoms and chains become graphite, so any other fragments can jam the face, and delay that by over 100 K. Growth counts as self-limited at 550 to 650 °C in r²SCAN+rVV10, though it's unlimited at a lower temperature. Only thresholds tell the two apart, so it may still rise in step with the dose.", "rev-vdW-DF2": 0.0, "r²SCAN+rVV10": 0.0, "optB88-vdW": 0.0, "RPBE": 0.0}, {"member": "PtF6", "note": "At 100 °C rev-vdW-DF2 favours solid PtF4 after PtF6, by 0.26 eV an atom; and C after CH3OH, by 0.07 eV an atom. The model keeps such atoms on top, for another dose to remove, so a real film may be less pure, or that solid. Its outcome depends on steps whose tops weren't found. PtF4 or PtF5 leaves as fast as its vapour pressure in the model allows at 50 to 75 °C in rev-vdW-DF2; 175 to 225 °C in r²SCAN+rVV10; 100 to 150 °C in optB88-vdW. That rate is an upper bound, and the pressure can be several powers of ten off, so any etching, onset or end of growth there is unsure. At 150 °C in r²SCAN+rVV10 the cycles don't settle, but swing, and their mean is given. Such swings need the model's uniform layer, and may not be real.", "rev-vdW-DF2": 75.0, "r²SCAN+rVV10": 100.0, "optB88-vdW": 75.0, "RPBE": 0.0}], "agreement": {"margin": 25.0, "all methods but RPBE": {"on_each_member's_sign": {"agree": 1, "disagree": 0, "too_close_to_tell": 7}, "on_each_pair's_order": {"agree": 7, "disagree": 0, "too_close_to_tell": 21}}, "all methods": {"on_each_member's_sign": {"agree": 0, "disagree": 0, "too_close_to_tell": 8}, "on_each_pair's_order": {"agree": 0, "disagree": 0, "too_close_to_tell": 28}}, "r²SCAN+rVV10 against rev-vdW-DF2": {"on_each_member's_sign": {"agree": 1, "disagree": 0, "too_close_to_tell": 7}, "on_each_pair's_order": {"agree": 7, "disagree": 0, "too_close_to_tell": 21}, "mean_difference": 3.12, "mean_absolute_difference_as_percent_of_the_mean_size": null, "mean_absolute_difference_in_changes_between_members_as_percent_of_their_mean_size": null}, "optB88-vdW against rev-vdW-DF2": {"on_each_member's_sign": {"agree": 1, "disagree": 0, "too_close_to_tell": 7}, "on_each_pair's_order": {"agree": 7, "disagree": 0, "too_close_to_tell": 21}, "mean_difference": 0.0, "mean_absolute_difference_as_percent_of_the_mean_size": null, "mean_absolute_difference_in_changes_between_members_as_percent_of_their_mean_size": null}, "RPBE against rev-vdW-DF2": {"on_each_member's_sign": {"agree": 0, "disagree": 0, "too_close_to_tell": 8}, "on_each_pair's_order": {"agree": 0, "disagree": 0, "too_close_to_tell": 28}, "mean_difference": -9.38, "mean_absolute_difference_as_percent_of_the_mean_size": null, "mean_absolute_difference_in_changes_between_members_as_percent_of_their_mean_size": null}}}]}